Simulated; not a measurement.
{"series": "Thermal ALD on Mo(321) from MoCl4", "what_changes": "the co-reactant", "about": "These values are gathered from the members' own records, and the series may have further members that aren't given here. A pair of members is compared in the methods that have both. The methods disagree on it if two put it in opposite orders, each by more than any stated margin, and it's otherwise too close to tell if one is within that margin. Signs are counted likewise. A percentage is null where the mean size is within the margin. Agreement between methods doesn't show that they're right.", "quantities": [{"quantity": "the lowest temperature at which the film grows, limited or not, in K", "methods_and_checks": ["Our own mean-field simulations of thermal ALD on one face of the film, every 25 °C from 50 to 650 °C, with rate constants from plane-wave DFT: rev-vdW-DF2's structures and vibrations, and each functional's single points. Doses are 10 Pa of the precursor for 2 s and 100 Pa of each co-reactant for 10 s. optB88-vdW is close kin to rev-vdW-DF2, and RPBE has no dispersion, which can give a molecule a false barrier to landing. The model has only the film's own surface and buries free carbon only where a quantity says so, so it can miss the decomposition that ends a real window. It assumes that by-products never return, so that an uphill cycle can run, that a dose of Si or B limits itself, and that just one layer of a compound film can react in a cycle, and mixes freely. It also assumes that H and a co-reactant's own species don't crowd the precursor's, though in DFT's layers they do. Many windows rest on that, so a note gives rev-vdW-DF2's value with shared crowding where it differs. Each cycle has its own list of steps, whose choice can change a carbon-bearing precursor's growth hundreds of times, and decide whether there is any. A full layer can jam, since a step's products need their whole size in it, which can give a false lack of growth. Growth can be very sensitive to those sizes: making one residue 7% smaller cut one cycle's a hundredfold, and giving fragments that differ only in H their own sizes, in place of one, moved some onsets by over 200 K, in several functionals alike. Growth counts as the film's where it's near its composition, the precursor doesn't go on depositing with its residues, and no one foreign solid stays favoured, with over one atom a nm² of its foreign elements on the face, through all the doses (in unlimited growth, the precursor's) of the last cycle, or of most of the last ones where they swing. One usually is after some dose, so a real film may be impure. Growth doesn't count as self-limited where a longer dose of the precursor, or of a co-reactant with Al or Zn, was found to raise the deposit steeply, to several layers. All four functionals put every checked deposition from a halide, a carbonyl or RuO4 too far uphill, by about half of its enthalpy's mean size, so a lack of growth, or etching, may be false even where they agree. This model missed our pass mark against published processes (70% of each outcome right, and temperatures within 50 K, better than guessing their median and 75% in order). So did an earlier version, whose cases guided its changes. It ran at its own doses, on flat faces, and is fitted to no case, but wasn't built blind to any. Growth counted, self-limited or not, at any temperature that the paper tried, unless one foreign solid stayed favoured. The figures are rev-vdW-DF2's. Its new cases are too few for a pass. Of 6 processes that grew the metal, it grew it in 3, but all of those are just old cases with one more dose. In 6 that grew an oxide or a nitride, it grew no metal, but nothing else either. For 7 precursors, its temperatures of decomposition were a mean 219 K from the published ones (42% of the absolute temperature; +162 K with its sign), or 120 K (23%; +40 K) if their carbon can become graphite, against 85 K for guessing their median. Many of the published ones are only upper bounds, and one is disputed. On the old cases, which are no test of the changes, it grew the metal in 19 of the 24 that did (RPBE in 4, and rev-vdW-DF2 in 2 if every adsorbate crowds every other), and wrongly in 3 of the 11 that didn't. It was off by 78 K (16%; +58 K) in 18 lowest reported temperatures of growth, against 47 K for guessing, and by 267 K (50%; +255 K) in 8 of decomposition, or 126 K (24%; +37 K) with graphite, against 86 K. Temperatures outside 50 to 650 °C count as those ends, and without graphite 9 of the 15 precursors didn't decompose below 650 °C. Most of the processes that grew the metal burn the ligands of Ru, Rh or Ir, and none confirms the model's growth from a chloride, or of a silicide or an aluminide. The model also missed our pass mark on published processes for Co, Cu, Ni, Pt, W and four nitrides, with no silicide or aluminide among them. They were listed beforehand, but the model was then changed after runs on closely related cycles, and a few weren't calculated. In rev-vdW-DF2 it grew the metal in 13 of 15 that did (7 if every adsorbate crowds every other, and 4 in RPBE), though two of those were only a Cu precursor's own decomposition. The count stayed at 13 until more of nitrogen's steps were added, which made it 14, but that came after these results had been seen, so the gain is no test. It grew the metal in just 2 of 12 more that had been set aside as poorer tests. It grew a conducting nitride in 2 of 10 that did, and only from 450 °C. Of 28 that gave an oxide, another nitride or nothing, it wrongly grew the conductor in 11 (4 with that crowding), and nothing in 14. With O₂ or O₃ as the only co-reactant, all 12 processes of Co, Cu, Ni and W really gave oxides, but it gave the metal in 7. It was off by a mean 122 K (23% of the absolute temperature; +89 K with its sign) in 11 lowest reported temperatures of growth, most of all on the nitrides, against 79 K for guessing their median. In 11 temperatures of decomposition, many only bounds and none on Cu or Ni, it was off by 264 K (51%; +264 K), or 135 K (26%; +84 K) with graphite, against 66 K. Those figures count as 650 °C the 2 that didn't grow below that, and the 7 that didn't decompose (1 with graphite)."], "members": [{"member": "Al(CH3)3", "note": "None up to 923 K in rev-vdW-DF2, r²SCAN+rVV10, optB88-vdW and RPBE. The cycles already deposit from 448 K in RPBE (solid C), and only the favouring of that solid keeps this from counting. How much of it would form wasn't calculated. In the model all sites are alike, and each fragment and top has the best place that was found, so on this face every site can act as the step's edge, and the terraces have no paths of their own. At 250 °C in RPBE the cycles don't settle, but swing, and their mean is given. Such swings need the model's uniform layer, and may not be real. Near or below the simulated amounts of C*, DFT's layers rebuild the face or react, so their saturation is unsure, and a real face may go on reacting."}, {"member": "B2H6", "note": "None up to 923 K in r²SCAN+rVV10 and RPBE. With shared crowding, none. The cycles already deposit from 473 K in rev-vdW-DF2 (solid MoB2), 523 K in r²SCAN+rVV10 (solid MoB2), 448 K in optB88-vdW (solid MoB2) and 448 K in RPBE (solid MoB2), and only the favouring of that solid keeps this from counting. How much of it would form wasn't calculated. In the model all sites are alike, and each fragment and top has the best place that was found, so on this face every site can act as the step's edge, and the terraces have no paths of their own. MoCl3 leaves as fast as its vapour pressure in the model allows at 350 to 375 °C in r²SCAN+rVV10. That rate is an upper bound, and the pressure can be several powers of ten off, so any etching, onset or end of growth there is unsure. Near or below the simulated amounts of B*, DFT's layers rebuild the face or react, so their saturation is unsure, and a real face may go on reacting.", "rev-vdW-DF2": 823.0, "optB88-vdW": 798.0}, {"member": "CH3OH", "note": "None up to 923 K in rev-vdW-DF2, r²SCAN+rVV10, optB88-vdW and RPBE. In the model all sites are alike, and each fragment and top has the best place that was found, so on this face every site can act as the step's edge, and the terraces have no paths of their own. Up to 400 °C the film is etched as MoCl3 in only some functionals (325 to 400 °C in RPBE), so that may be their error. At 325 °C that gas's vapour pressure is about 1e-6 Pa in rev-vdW-DF2, 1e-6 Pa in r²SCAN+rVV10, 1e-7 Pa in optB88-vdW and 1e7 Pa in RPBE."}, {"member": "H2", "note": "None up to 923 K in r²SCAN+rVV10, optB88-vdW and RPBE. With shared crowding, none. At 450 °C rev-vdW-DF2 favours solid MoCl2 after MoCl4, by 0.03 eV an atom. The model keeps such atoms on top, for another dose to remove, so a real film may be less pure, or that solid. Its outcome depends on steps whose tops weren't found. In the model all sites are alike, and each fragment and top has the best place that was found, so on this face every site can act as the step's edge, and the terraces have no paths of their own. Up to 400 °C the film is etched as MoCl3 in only some functionals (325 to 400 °C in RPBE), so that may be their error. At 325 °C that gas's vapour pressure is about 1e-6 Pa in rev-vdW-DF2, 1e-6 Pa in r²SCAN+rVV10, 1e-7 Pa in optB88-vdW and 1e7 Pa in RPBE.", "rev-vdW-DF2": 723.0}, {"member": "H2O", "note": "None up to 923 K in rev-vdW-DF2, r²SCAN+rVV10, optB88-vdW and RPBE. In the model all sites are alike, and each fragment and top has the best place that was found, so on this face every site can act as the step's edge, and the terraces have no paths of their own. Near or below the simulated amounts of O*, DFT's layers rebuild the face or react, so their saturation is unsure, and a real face may go on reacting."}, {"member": "HCOOH", "note": "None up to 923 K in rev-vdW-DF2, r²SCAN+rVV10, optB88-vdW and RPBE. In the model all sites are alike, and each fragment and top has the best place that was found, so on this face every site can act as the step's edge, and the terraces have no paths of their own. At 375 to 400 °C in r²SCAN+rVV10 the cycles don't settle, but swing, and their mean is given. Such swings need the model's uniform layer, and may not be real."}, {"member": "N2H4", "note": "None up to 923 K in rev-vdW-DF2, r²SCAN+rVV10, optB88-vdW and RPBE. In the model all sites are alike, and each fragment and top has the best place that was found, so on this face every site can act as the step's edge, and the terraces have no paths of their own. Up to 400 °C the film is etched as MoCl3 in only some functionals (325 to 400 °C in RPBE), so that may be their error. At 325 °C that gas's vapour pressure is about 1e-6 Pa in rev-vdW-DF2, 1e-6 Pa in r²SCAN+rVV10, 1e-7 Pa in optB88-vdW and 1e7 Pa in RPBE. Near or below the simulated amounts of N*, DFT's layers rebuild the face or react, so their saturation is unsure, and a real face may go on reacting."}, {"member": "NH3", "note": "None up to 923 K in rev-vdW-DF2, r²SCAN+rVV10, optB88-vdW and RPBE. In the model all sites are alike, and each fragment and top has the best place that was found, so on this face every site can act as the step's edge, and the terraces have no paths of their own. Up to 400 °C the film is etched as MoCl3 in only some functionals (325 to 400 °C in RPBE), so that may be their error. At 325 °C that gas's vapour pressure is about 1e-6 Pa in rev-vdW-DF2, 1e-6 Pa in r²SCAN+rVV10, 1e-7 Pa in optB88-vdW and 1e7 Pa in RPBE. Near or below the simulated amounts of N*, DFT's layers rebuild the face or react, so their saturation is unsure, and a real face may go on reacting."}, {"member": "O2", "note": "None up to 923 K in rev-vdW-DF2, r²SCAN+rVV10, optB88-vdW and RPBE. In the model all sites are alike, and each fragment and top has the best place that was found, so on this face every site can act as the step's edge, and the terraces have no paths of their own. Near or below the simulated amounts of O*, DFT's layers rebuild the face or react, so their saturation is unsure, and a real face may go on reacting."}, {"member": "O2 and then H2", "note": "None up to 923 K in rev-vdW-DF2, r²SCAN+rVV10, optB88-vdW and RPBE. In the model all sites are alike, and each fragment and top has the best place that was found, so on this face every site can act as the step's edge, and the terraces have no paths of their own. Up to 400 °C the film is etched as MoO3 in only some functionals (400 °C in RPBE), so that may be their error. At 400 °C that gas's vapour pressure is about 1e-13 Pa in rev-vdW-DF2, 1e-17 Pa in r²SCAN+rVV10, 1e-15 Pa in optB88-vdW and 1e-3 Pa in RPBE. Near or below the simulated amounts of O*, DFT's layers rebuild the face or react, so their saturation is unsure, and a real face may go on reacting."}, {"member": "Si2H6", "note": "With shared crowding, 398 K. The cycles already deposit from 323 K in rev-vdW-DF2 (solid MoSi2), 323 K in r²SCAN+rVV10 (solid MoSi2), 323 K in optB88-vdW (solid MoSi2) and 323 K in RPBE (solid Mo3Si), and only the favouring of that solid keeps this from counting. How much of it would form wasn't calculated. At 350 °C rev-vdW-DF2 favours solid MoCl2 after MoCl4, by 0.06 eV an atom; and MoSi2 after Si2H6, by 1.06 eV an atom. The model keeps such atoms on top, for another dose to remove, so a real film may be less pure, or that solid. In the model all sites are alike, and each fragment and top has the best place that was found, so on this face every site can act as the step's edge, and the terraces have no paths of their own. MoCl3 leaves as fast as its vapour pressure in the model allows at 350 to 375 °C in r²SCAN+rVV10. That rate is an upper bound, and the pressure can be several powers of ten off, so any etching, onset or end of growth there is unsure.", "rev-vdW-DF2": 573.0, "r²SCAN+rVV10": 698.0, "optB88-vdW": 523.0, "RPBE": 548.0}, {"member": "SiH4", "note": "With shared crowding, 398 K. The cycles already deposit from 323 K in rev-vdW-DF2 (solid MoSi2), 323 K in r²SCAN+rVV10 (solid MoSi2), 323 K in optB88-vdW (solid MoSi2) and 323 K in RPBE (solid Mo3Si), and only the favouring of that solid keeps this from counting. How much of it would form wasn't calculated. At 350 °C rev-vdW-DF2 favours solid MoCl2 after MoCl4, by 0.06 eV an atom; and MoSi2 after SiH4, by 1.08 eV an atom. The model keeps such atoms on top, for another dose to remove, so a real film may be less pure, or that solid. In the model all sites are alike, and each fragment and top has the best place that was found, so on this face every site can act as the step's edge, and the terraces have no paths of their own. MoCl3 leaves as fast as its vapour pressure in the model allows at 350 to 375 °C in r²SCAN+rVV10. That rate is an upper bound, and the pressure can be several powers of ten off, so any etching, onset or end of growth there is unsure.", "rev-vdW-DF2": 573.0, "r²SCAN+rVV10": 698.0, "optB88-vdW": 523.0, "RPBE": 548.0}], "agreement": {"margin": 25.0, "all methods but RPBE": {"on_each_member's_sign": {"agree": 3, "disagree": 0}, "on_each_pair's_order": {"agree": 2, "disagree": 0, "too_close_to_tell": 1}}, "all methods": {"on_each_member's_sign": {"agree": 3, "disagree": 0}, "on_each_pair's_order": {"agree": 2, "disagree": 0, "too_close_to_tell": 1}}, "optB88-vdW against rev-vdW-DF2": {"on_each_member's_sign": {"agree": 3, "disagree": 0}, "on_each_pair's_order": {"agree": 2, "disagree": 0, "too_close_to_tell": 1}, "mean_difference": -41.7, "mean_absolute_difference_as_percent_of_the_mean_size": 6.3, "mean_absolute_difference_in_changes_between_members_as_percent_of_their_mean_size": 10.0}, "r²SCAN+rVV10 against rev-vdW-DF2": {"on_each_member's_sign": {"agree": 2, "disagree": 0}, "on_each_pair's_order": {"agree": 0, "disagree": 0, "too_close_to_tell": 1}, "mean_difference": 125.0, "mean_absolute_difference_as_percent_of_the_mean_size": 21.8, "mean_absolute_difference_in_changes_between_members_as_percent_of_their_mean_size": null}, "RPBE against rev-vdW-DF2": {"on_each_member's_sign": {"agree": 2, "disagree": 0}, "on_each_pair's_order": {"agree": 0, "disagree": 0, "too_close_to_tell": 1}, "mean_difference": -25.0, "mean_absolute_difference_as_percent_of_the_mean_size": 4.4, "mean_absolute_difference_in_changes_between_members_as_percent_of_their_mean_size": null}}}, {"quantity": "the width of the film's window of self-limited growth up to 400 °C, in K (25 for each temperature in it)", "methods_and_checks": ["Our own mean-field simulations of thermal ALD on one face of the film, every 25 °C from 50 to 650 °C, with rate constants from plane-wave DFT: rev-vdW-DF2's structures and vibrations, and each functional's single points. Doses are 10 Pa of the precursor for 2 s and 100 Pa of each co-reactant for 10 s. optB88-vdW is close kin to rev-vdW-DF2, and RPBE has no dispersion, which can give a molecule a false barrier to landing. The model has only the film's own surface and buries free carbon only where a quantity says so, so it can miss the decomposition that ends a real window. It assumes that by-products never return, so that an uphill cycle can run, that a dose of Si or B limits itself, and that just one layer of a compound film can react in a cycle, and mixes freely. It also assumes that H and a co-reactant's own species don't crowd the precursor's, though in DFT's layers they do. Many windows rest on that, so a note gives rev-vdW-DF2's value with shared crowding where it differs. Each cycle has its own list of steps, whose choice can change a carbon-bearing precursor's growth hundreds of times, and decide whether there is any. A full layer can jam, since a step's products need their whole size in it, which can give a false lack of growth. Growth can be very sensitive to those sizes: making one residue 7% smaller cut one cycle's a hundredfold, and giving fragments that differ only in H their own sizes, in place of one, moved some onsets by over 200 K, in several functionals alike. Growth counts as the film's where it's near its composition, the precursor doesn't go on depositing with its residues, and no one foreign solid stays favoured, with over one atom a nm² of its foreign elements on the face, through all the doses (in unlimited growth, the precursor's) of the last cycle, or of most of the last ones where they swing. One usually is after some dose, so a real film may be impure. Growth doesn't count as self-limited where a longer dose of the precursor, or of a co-reactant with Al or Zn, was found to raise the deposit steeply, to several layers. All four functionals put every checked deposition from a halide, a carbonyl or RuO4 too far uphill, by about half of its enthalpy's mean size, so a lack of growth, or etching, may be false even where they agree. This model missed our pass mark against published processes (70% of each outcome right, and temperatures within 50 K, better than guessing their median and 75% in order). So did an earlier version, whose cases guided its changes. It ran at its own doses, on flat faces, and is fitted to no case, but wasn't built blind to any. Growth counted, self-limited or not, at any temperature that the paper tried, unless one foreign solid stayed favoured. The figures are rev-vdW-DF2's. Its new cases are too few for a pass. Of 6 processes that grew the metal, it grew it in 3, but all of those are just old cases with one more dose. In 6 that grew an oxide or a nitride, it grew no metal, but nothing else either. For 7 precursors, its temperatures of decomposition were a mean 219 K from the published ones (42% of the absolute temperature; +162 K with its sign), or 120 K (23%; +40 K) if their carbon can become graphite, against 85 K for guessing their median. Many of the published ones are only upper bounds, and one is disputed. On the old cases, which are no test of the changes, it grew the metal in 19 of the 24 that did (RPBE in 4, and rev-vdW-DF2 in 2 if every adsorbate crowds every other), and wrongly in 3 of the 11 that didn't. It was off by 78 K (16%; +58 K) in 18 lowest reported temperatures of growth, against 47 K for guessing, and by 267 K (50%; +255 K) in 8 of decomposition, or 126 K (24%; +37 K) with graphite, against 86 K. Temperatures outside 50 to 650 °C count as those ends, and without graphite 9 of the 15 precursors didn't decompose below 650 °C. Most of the processes that grew the metal burn the ligands of Ru, Rh or Ir, and none confirms the model's growth from a chloride, or of a silicide or an aluminide. The model also missed our pass mark on published processes for Co, Cu, Ni, Pt, W and four nitrides, with no silicide or aluminide among them. They were listed beforehand, but the model was then changed after runs on closely related cycles, and a few weren't calculated. In rev-vdW-DF2 it grew the metal in 13 of 15 that did (7 if every adsorbate crowds every other, and 4 in RPBE), though two of those were only a Cu precursor's own decomposition. The count stayed at 13 until more of nitrogen's steps were added, which made it 14, but that came after these results had been seen, so the gain is no test. It grew the metal in just 2 of 12 more that had been set aside as poorer tests. It grew a conducting nitride in 2 of 10 that did, and only from 450 °C. Of 28 that gave an oxide, another nitride or nothing, it wrongly grew the conductor in 11 (4 with that crowding), and nothing in 14. With O₂ or O₃ as the only co-reactant, all 12 processes of Co, Cu, Ni and W really gave oxides, but it gave the metal in 7. It was off by a mean 122 K (23% of the absolute temperature; +89 K with its sign) in 11 lowest reported temperatures of growth, most of all on the nitrides, against 79 K for guessing their median. In 11 temperatures of decomposition, many only bounds and none on Cu or Ni, it was off by 264 K (51%; +264 K), or 135 K (26%; +84 K) with graphite, against 66 K. Those figures count as 650 °C the 2 that didn't grow below that, and the 7 that didn't decompose (1 with graphite)."], "members": [{"member": "Al(CH3)3", "note": "In the model all sites are alike, and each fragment and top has the best place that was found, so on this face every site can act as the step's edge, and the terraces have no paths of their own. At 250 °C in RPBE the cycles don't settle, but swing, and their mean is given. Such swings need the model's uniform layer, and may not be real. Near or below the simulated amounts of C*, DFT's layers rebuild the face or react, so their saturation is unsure, and a real face may go on reacting.", "rev-vdW-DF2": 0.0, "r²SCAN+rVV10": 0.0, "optB88-vdW": 0.0, "RPBE": 0.0}, {"member": "B2H6", "note": "In the model all sites are alike, and each fragment and top has the best place that was found, so on this face every site can act as the step's edge, and the terraces have no paths of their own. MoCl3 leaves as fast as its vapour pressure in the model allows at 350 to 375 °C in r²SCAN+rVV10. That rate is an upper bound, and the pressure can be several powers of ten off, so any etching, onset or end of growth there is unsure. Near or below the simulated amounts of B*, DFT's layers rebuild the face or react, so their saturation is unsure, and a real face may go on reacting.", "rev-vdW-DF2": 0.0, "r²SCAN+rVV10": 0.0, "optB88-vdW": 0.0, "RPBE": 0.0}, {"member": "CH3OH", "note": "In the model all sites are alike, and each fragment and top has the best place that was found, so on this face every site can act as the step's edge, and the terraces have no paths of their own. Up to 400 °C the film is etched as MoCl3 in only some functionals (325 to 400 °C in RPBE), so that may be their error. At 325 °C that gas's vapour pressure is about 1e-6 Pa in rev-vdW-DF2, 1e-6 Pa in r²SCAN+rVV10, 1e-7 Pa in optB88-vdW and 1e7 Pa in RPBE.", "rev-vdW-DF2": 0.0, "r²SCAN+rVV10": 0.0, "optB88-vdW": 0.0, "RPBE": 0.0}, {"member": "H2", "note": "Its outcome depends on steps whose tops weren't found. In the model all sites are alike, and each fragment and top has the best place that was found, so on this face every site can act as the step's edge, and the terraces have no paths of their own. Up to 400 °C the film is etched as MoCl3 in only some functionals (325 to 400 °C in RPBE), so that may be their error. At 325 °C that gas's vapour pressure is about 1e-6 Pa in rev-vdW-DF2, 1e-6 Pa in r²SCAN+rVV10, 1e-7 Pa in optB88-vdW and 1e7 Pa in RPBE.", "rev-vdW-DF2": 0.0, "r²SCAN+rVV10": 0.0, "optB88-vdW": 0.0, "RPBE": 0.0}, {"member": "H2O", "note": "In the model all sites are alike, and each fragment and top has the best place that was found, so on this face every site can act as the step's edge, and the terraces have no paths of their own. Near or below the simulated amounts of O*, DFT's layers rebuild the face or react, so their saturation is unsure, and a real face may go on reacting.", "rev-vdW-DF2": 0.0, "r²SCAN+rVV10": 0.0, "optB88-vdW": 0.0, "RPBE": 0.0}, {"member": "HCOOH", "note": "In the model all sites are alike, and each fragment and top has the best place that was found, so on this face every site can act as the step's edge, and the terraces have no paths of their own. At 375 to 400 °C in r²SCAN+rVV10 the cycles don't settle, but swing, and their mean is given. Such swings need the model's uniform layer, and may not be real.", "rev-vdW-DF2": 0.0, "r²SCAN+rVV10": 0.0, "optB88-vdW": 0.0, "RPBE": 0.0}, {"member": "N2H4", "note": "In the model all sites are alike, and each fragment and top has the best place that was found, so on this face every site can act as the step's edge, and the terraces have no paths of their own. Up to 400 °C the film is etched as MoCl3 in only some functionals (325 to 400 °C in RPBE), so that may be their error. At 325 °C that gas's vapour pressure is about 1e-6 Pa in rev-vdW-DF2, 1e-6 Pa in r²SCAN+rVV10, 1e-7 Pa in optB88-vdW and 1e7 Pa in RPBE. Near or below the simulated amounts of N*, DFT's layers rebuild the face or react, so their saturation is unsure, and a real face may go on reacting.", "rev-vdW-DF2": 0.0, "r²SCAN+rVV10": 0.0, "optB88-vdW": 0.0, "RPBE": 0.0}, {"member": "NH3", "note": "In the model all sites are alike, and each fragment and top has the best place that was found, so on this face every site can act as the step's edge, and the terraces have no paths of their own. Up to 400 °C the film is etched as MoCl3 in only some functionals (325 to 400 °C in RPBE), so that may be their error. At 325 °C that gas's vapour pressure is about 1e-6 Pa in rev-vdW-DF2, 1e-6 Pa in r²SCAN+rVV10, 1e-7 Pa in optB88-vdW and 1e7 Pa in RPBE. Near or below the simulated amounts of N*, DFT's layers rebuild the face or react, so their saturation is unsure, and a real face may go on reacting.", "rev-vdW-DF2": 0.0, "r²SCAN+rVV10": 0.0, "optB88-vdW": 0.0, "RPBE": 0.0}, {"member": "O2", "note": "In the model all sites are alike, and each fragment and top has the best place that was found, so on this face every site can act as the step's edge, and the terraces have no paths of their own. Near or below the simulated amounts of O*, DFT's layers rebuild the face or react, so their saturation is unsure, and a real face may go on reacting.", "rev-vdW-DF2": 0.0, "r²SCAN+rVV10": 0.0, "optB88-vdW": 0.0, "RPBE": 0.0}, {"member": "O2 and then H2", "note": "In the model all sites are alike, and each fragment and top has the best place that was found, so on this face every site can act as the step's edge, and the terraces have no paths of their own. Up to 400 °C the film is etched as MoO3 in only some functionals (400 °C in RPBE), so that may be their error. At 400 °C that gas's vapour pressure is about 1e-13 Pa in rev-vdW-DF2, 1e-17 Pa in r²SCAN+rVV10, 1e-15 Pa in optB88-vdW and 1e-3 Pa in RPBE. Near or below the simulated amounts of O*, DFT's layers rebuild the face or react, so their saturation is unsure, and a real face may go on reacting.", "rev-vdW-DF2": 0.0, "r²SCAN+rVV10": 0.0, "optB88-vdW": 0.0, "RPBE": 0.0}, {"member": "Si2H6", "note": "With shared crowding, 300 K. At 350 °C rev-vdW-DF2 favours solid MoCl2 after MoCl4, by 0.06 eV an atom; and MoSi2 after Si2H6, by 1.06 eV an atom. The model keeps such atoms on top, for another dose to remove, so a real film may be less pure, or that solid. In the model all sites are alike, and each fragment and top has the best place that was found, so on this face every site can act as the step's edge, and the terraces have no paths of their own. MoCl3 leaves as fast as its vapour pressure in the model allows at 350 to 375 °C in r²SCAN+rVV10. That rate is an upper bound, and the pressure can be several powers of ten off, so any etching, onset or end of growth there is unsure.", "rev-vdW-DF2": 125.0, "r²SCAN+rVV10": 0.0, "optB88-vdW": 175.0, "RPBE": 150.0}, {"member": "SiH4", "note": "With shared crowding, 75 K. At 350 °C rev-vdW-DF2 favours solid MoCl2 after MoCl4, by 0.06 eV an atom; and MoSi2 after SiH4, by 1.08 eV an atom. The model keeps such atoms on top, for another dose to remove, so a real film may be less pure, or that solid. In the model all sites are alike, and each fragment and top has the best place that was found, so on this face every site can act as the step's edge, and the terraces have no paths of their own. MoCl3 leaves as fast as its vapour pressure in the model allows at 350 to 375 °C in r²SCAN+rVV10. That rate is an upper bound, and the pressure can be several powers of ten off, so any etching, onset or end of growth there is unsure.", "rev-vdW-DF2": 125.0, "r²SCAN+rVV10": 0.0, "optB88-vdW": 175.0, "RPBE": 150.0}], "agreement": {"margin": 25.0, "all methods but RPBE": {"on_each_member's_sign": {"agree": 0, "disagree": 0, "too_close_to_tell": 12}, "on_each_pair's_order": {"agree": 0, "disagree": 0, "too_close_to_tell": 66}}, "all methods": {"on_each_member's_sign": {"agree": 0, "disagree": 0, "too_close_to_tell": 12}, "on_each_pair's_order": {"agree": 0, "disagree": 0, "too_close_to_tell": 66}}, "r²SCAN+rVV10 against rev-vdW-DF2": {"on_each_member's_sign": {"agree": 0, "disagree": 0, "too_close_to_tell": 12}, "on_each_pair's_order": {"agree": 0, "disagree": 0, "too_close_to_tell": 66}, "mean_difference": -20.8, "mean_absolute_difference_as_percent_of_the_mean_size": null, "mean_absolute_difference_in_changes_between_members_as_percent_of_their_mean_size": 100.0}, "optB88-vdW against rev-vdW-DF2": {"on_each_member's_sign": {"agree": 2, "disagree": 0, "too_close_to_tell": 10}, "on_each_pair's_order": {"agree": 20, "disagree": 0, "too_close_to_tell": 46}, "mean_difference": 8.33, "mean_absolute_difference_as_percent_of_the_mean_size": null, "mean_absolute_difference_in_changes_between_members_as_percent_of_their_mean_size": 40.0}, "RPBE against rev-vdW-DF2": {"on_each_member's_sign": {"agree": 2, "disagree": 0, "too_close_to_tell": 10}, "on_each_pair's_order": {"agree": 20, "disagree": 0, "too_close_to_tell": 46}, "mean_difference": 4.17, "mean_absolute_difference_as_percent_of_the_mean_size": null, "mean_absolute_difference_in_changes_between_members_as_percent_of_their_mean_size": 20.0}}}]}